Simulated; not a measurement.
{"property": "ideal shear strength", "host": "TaAl3", "host_structure": "D0₂₂", "load": "shear on (1 1 0) along [1 -1 1]", "series": ["Ideal strengths of D0₂₂ TaAl3", "The ideal strength of D0₂₂ crystals in shear on (1 1 0) along [1 -1 1]"], "definition": "The crystal's (1 1 0) planes, whose normal is z, are sheared evenly towards [1 -1 1], which is x, with its atoms and the other five stresses relaxed. The ideal strength is the first peak of the true stress against the engineering strain, along a path that keeps the cell's periodicity and the symmetry that the load leaves. It is an upper bound for a crystal with no defects, and real ones usually fail far below it.", "method": "r²SCAN, PBEsol and RPBE each relaxed the crystal and followed its own path, in VASP 6.6.1 (a patched build), in a cell of 4 atoms with 3,087 k-points and Methfessel–Paxton smearing of 0.2 eV. All values are from plane waves to 600 eV and the PAW datasets Ta_sv_GW and Al. Stresses were corrected for the basis's Pulay stress. An optimiser of ours relaxed whatever the load's symmetry leaves free, until what was left should change the stress by about 1% or 0.02 GPa, though a point, even the peak, can be some 6% high where the crystal is about to give way. The highest point was then nudged, within that symmetry, and relaxed again more tightly. A fall of under 2% or 0.12 GPa isn't counted as a peak. The peak is the highest calculated point, so its strain can be off by half a step, and its stress can be about 2% low. The runs had no spin, and at the highest stress a start from parallel moments found no lower state. r²SCAN's path was tested near its highest stress, and further back if it was unstable there. The test took the phonons by finite displacements (Phonopy), at the 6 wavevectors of a supercell of 24 atoms with 160 k-points, and long waves in every direction from the elastic constants under that stress. It misses instabilities at other wavevectors, and any that has healed by that strain. Wavevectors are in the conventional cell's reciprocal vectors. There is no spin–orbit coupling, zero-point motion or temperature.", "known_errors": "On the cases calculated so far, the main method missed its check against published measurements, most of them taken from abstracts or at second hand: a crystal's lowest limit in shear differed from the stress at an indenter's first pop-in by 38% (1.9 GPa) at the median of 22 crystals, and was the higher in 12, and the order was right in 83% of the pairs whose measurements differ by over 30%. In a sample of cases, a finer k-mesh with less smearing moved most peaks by under 1%, but several metals' by up to 7%. Where a curve pauses, the mesh can also decide whether that pause counts as the first peak, and so change the value severalfold. Single points in a second code, our DFT code, on the same structures gave most peak stresses within 2%, and all over 1 GPa within 6%. A metal's first slope is less certain than its peak. ", "peak_stress_GPa": {"r2SCAN": 15.5, "PBEsol": 13.8, "RPBE": 12.6}, "agreement": "The methods span 2.9 GPa, or 21% of their mean size.", "strain_at_the_peak_percent": {"r2SCAN": 21.0, "PBEsol": 21.0, "RPBE": 21.0}, "how_the_path_ends": {"r2SCAN, PBEsol and RPBE": "The stress passes through a smooth peak."}, "earlier_instability": "In r²SCAN the path becomes unstable at about 19.4% strain and 15.0 GPa, which is 97% of its highest stress, by a soft phonon at q = (0.333, -0.333, 0.667). Beyond that the crystal would leave this path. It may fail there, or turn into a less symmetric form that carries more, which wasn't followed.", "peak_stress_over_modulus_under_this_load_r2SCAN": 0.147, "unstrained_crystal": {"space_group": "I4/mmm (139)", "conventional_cell_to_which_the_indices_refer": {"r2SCAN": {"a_ang": 3.833, "c_ang": 8.496}, "PBEsol": {"a_ang": 3.83, "c_ang": 8.503}, "RPBE": {"a_ang": 3.882, "c_ang": 8.61}}, "modulus_under_this_load_from_the_elastic_constants_r2SCAN_GPa": 105, "the_same_from_a_parabola_through_the_path's_first_three_points_r2SCAN_GPa": 106, "structure_r2SCAN": {"cell_ang": [[2.123, -4.57, 0.0], [5.039, 0.0, 0.0], [-3.581, 2.285, 2.71]], "atoms_ang": ["Ta 0.000 0.000 0.000", "Al 3.581 -2.285 0.000", "Al 1.062 -2.285 1.355", "Al 2.519 0.000 1.355"]}}, "path_r2SCAN": {"columns": ["strain_percent", "stress_GPa", "energy_meV_per_atom", "volume_change_percent", "strain_along_z_percent", "the_Ta–Al_bond_that_stretches_most_ang"], "rows": ["0.0 | 0.0 | 0.0 | 0.0 | 0.0 | 2.861", "1.4 | 1.47 | 1.0 | 0.0 | 0.0 | 2.879", "3.5 | 3.66 | 6.3 | 0.1 | 0.0 | 2.908", "7.0 | 7.16 | 24.7 | 0.3 | 0.1 | 2.962", "10.5 | 10.3 | 54.3 | 0.7 | 0.1 | 3.021", "14.0 | 12.7 | 93.0 | 1.2 | 0.2 | 3.087", "17.5 | 14.5 | 137.9 | 1.9 | 0.2 | 3.159", "21.0 | 15.5 | 186.9 | 2.6 | 0.2 | 3.235", "24.5 | 15.2 | 236.2 | 3.4 | -0.1 | 3.316"]}, "tests_of_stability_r2SCAN": {"columns": ["strain_percent", "lowest_phonon", "stiffness_of_the_softest_long_wave_GPa"], "rows": ["14.0 | 2.50 THz at q = (0.333, -0.333, 0.667) | 27.6", "17.5 | 1.49 THz at q = (0.333, -0.333, 0.667) | 16.8", "21.0 | 1.39i THz at q = (0.333, -0.333, 0.667) | -7.6"]}, "path_PBEsol_strain_percent_and_stress_GPa": "0.0 0.0; 1.4 1.38; 3.5 3.43; 7.0 6.68; 10.5 9.54; 14.0 11.7; 17.5 13.1; 21.0 13.8; 22.8 13.7; 24.5 12.9", "path_RPBE_strain_percent_and_stress_GPa": "0.0 0.0; 1.4 1.27; 3.5 3.15; 7.0 6.13; 10.5 8.72; 14.0 10.6; 17.5 12.0; 21.0 12.6; 24.5 12.1", "at_the_highest_stress_r2SCAN": {"space_group": "P-1 (2)", "stresses_xx_yy_zz_yz_xz_xy_GPa_tension_positive": [0.01, -0.01, 0.0, 0.0, 15.5, 0.02], "bonds_in_the_cell_with_their_lengths_unstrained_and_here_ang": ["2 Ta–Al: 2.86 to 3.24", "2 Al–Al: 2.86 to 3.18", "1 Al–Al: 2.71 to 2.81", "2 Ta–Al: 2.71 to 2.78", "2 Al–Al: 2.86 to 2.93", "1 Al–Al: 2.71 to 2.76", "2 Ta–Al: 2.86 to 2.91", "4 more sets", "2 Ta–Al: 2.86 to 2.80", "2 Al–Al: 2.86 to 2.72", "2 Ta–Al: 2.86 to 2.69"], "structure": {"cell_ang": [[2.201, -4.502, 0.0], [5.239, 0.0, 0.0], [-3.15, 2.396, 2.715]], "atoms_ang": ["Ta 0.000 0.000 0.000", "Al 3.720 -2.251 0.000", "Al 1.359 -2.190 1.346", "Al 2.930 0.084 1.370"]}}, "run_times": ["r²SCAN relaxation of the crystal, in VASP (4 atoms): 631 s on 16 vCPUs (AMD EPYC).", "r²SCAN relaxations along the path, in VASP, 4 runs (4 atoms): 1,471 to 2,257 s each on 16 vCPUs (AMD EPYC, Intel Xeon).", "r²SCAN single point at the peak, and a trial of moments, in VASP (4 atoms): 1,258 s on 16 vCPUs (AMD EPYC).", "r²SCAN phonons and stiffness of the unstrained crystal, in VASP (32 atoms): 1,838 s on 32 vCPUs (Intel Xeon).", "r²SCAN phonons and stiffness of the strained crystal, in VASP, 3 runs (24 atoms): 6,035 to 8,582 s each on 32 vCPUs (AMD EPYC).", "PBEsol relaxation of the crystal, in VASP (4 atoms): 64 s on 16 vCPUs (AMD EPYC).", "PBEsol relaxations along the path, in VASP, 2 runs (4 atoms): 708 to 1,349 s each on 16 vCPUs (AMD EPYC, Intel Xeon).", "RPBE relaxation of the crystal, in VASP (4 atoms): 93 s on 16 vCPUs (AMD EPYC).", "RPBE relaxations along the path, in VASP (4 atoms): 1,420 s on 16 vCPUs (AMD EPYC)."]}